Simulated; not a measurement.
{"formula": "LaRuSn", "space_group": "Pnma", "property": "orbital make-up of the electronic states", "method": {"name": "r²SCAN, with Löwdin's projections of the states", "program": "our DFT code", "known_error": "In our tests on 61 crystals, our DFT code and VASP agreed within 0.05 eV on a centre and 1 point on a share nine times in ten, but another choice of orbitals often changes a share by 10 to 60% of itself, and typically moves a centre by 0.1 eV, or by 0.3 for an early metal's d and 0.7 for a metal's p."}, "notes": ["Our DFT code projects the states on free atoms' orbitals, made orthogonal by Löwdin's method, and our own script averages over energy, so counts and shares are approximate.", "A shell's centre is the mean energy of the middle 80% of its filled states, over all its element's atoms, and its marks are the means around their 10% and 90% points. Its count includes its share of the bonds, so a formally empty shell has one too.", "Energies are from the Fermi level, and states are counted down to −12 eV, or −17 for La 5d, Sn 5s and Sn 5p. A shell may have gaps between its marks, so its centre is a mean and needn't be a level. Weight in a distant band can pull a mark far out, and the centre too.", "Densities of states are of both spins, and are converged to about 5%, except beside narrow peaks and in dips. Those at the Fermi level are averaged over about 0.1 eV, so beside a steep edge they take in its tail.", "The rest of the states lies in shells that aren't named, such as most elements' outer s, or in no orbital, as between the atoms. Most metals' empty p shells aren't projected on, so their neighbours' counts and shares take in part of that weight.", "The d shell of La is wide enough to take in part of the neighbours' states, so its weight in the filled states and at the Fermi level can be too high.", "The f shell of La is empty in the free atom, so its count is mixed in from other states, and its weight in the filled states and at the Fermi level depends much on the projection.", "These states are calculated without spin–orbit coupling, which would split Sn 5p."], "values": {"filled_shells": {"La 5d": {"electrons_per_atom": 2.2, "centre_eV": -2.15, "lower_mark_eV": -6.1, "upper_mark_eV": -0.4}, "La 4f": {"electrons_per_atom": 0.2, "centre_eV": -1.48, "lower_mark_eV": -3.5, "upper_mark_eV": -0.3}, "Ru 4d": {"electrons_per_atom": 7.5, "centre_eV": -1.82, "lower_mark_eV": -3.3, "upper_mark_eV": -0.7}, "Sn 5s": {"electrons_per_atom": 1.3, "centre_eV": -7.7, "lower_mark_eV": -8.2, "upper_mark_eV": -5.3}, "Sn 5p": {"electrons_per_atom": 2.6, "centre_eV": -2.71, "lower_mark_eV": -4.0, "upper_mark_eV": -0.7}}, "states_at_the_fermi_level_per_eV_per_atom": 0.61, "mean_states_per_eV_per_atom_in_ranges_from_the_fermi_level": {"−1.5 to 0 eV": 1.1, "−0.3 to 0 eV": 0.71, "0 to 0.3 eV": 0.57, "0 to 1.5 eV": 0.62}, "shares_at_the_fermi_level_percent": {"Ru 4d": 40, "La 5d": 28, "Sn 5p": 21, "La 4f": 4, "Sn 5s": 1, "the rest": 7}, "states_at_the_fermi_level_per_eV_per_atom_of_its_element": {"La 5d": 0.51, "La 4f": 0.067, "Ru 4d": 0.73, "Sn 5s": 0.025, "Sn 5p": 0.38}}, "structure": {"cell": {"a": 7.783, "b": 4.951, "c": 7.265}, "sites": [["La", "4c", 0.0392, 0.25, 0.1877], ["Ru", "4c", 0.3513, 0.25, 0.9481], ["Sn", "4c", 0.1902, 0.25, 0.6181]], "relaxed_in": "r²SCAN", "starting_structure": "a guess, made by putting other elements into another crystal's structure, and relaxing or resizing it with learned potentials"}, "ground_state": {"method": "r²SCAN", "program": "our DFT code", "energy_above_hull_meV_per_atom": 42, "magnetic_order": "none"}, "notes_on_the_results": {"notes": ["Within 1.5 eV of the Fermi level the density of states, per eV and atom and averaged over about 0.1 eV, is highest (1.74) at the lower end of that range. Within 1.5 eV of the Fermi level it is lowest (0.29) at +0.65 eV.", "The remaining notes are on the crystal's structure and ground state.", "The crystal lies 42 meV per atom above another structure of this formula, one built by analogy with a form of CeRuSn, in space group C2/m."]}, "run_times": {"this_property": ["Our DFT code, r²SCAN single point with density of states (12 atoms, 175 k-points, 1,053-point k-mesh for the density of states): 38 s on 16 vCPUs (AMD EPYC)."]}}